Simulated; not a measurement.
{"series": "Pairs of Hf on a site of La with a defect on a site of La in hexagonal La2O3, at the charge -1", "what_changes": "the partner", "about": "These values are gathered from the members' own records, and the series may have further members that aren't given here. A pair of members is compared in the methods that have both. The methods disagree on it if two put it in opposite orders, each by more than any stated margin, and it's otherwise too close to tell if one is within that margin. Signs are counted likewise. A percentage is null where the mean size is within the margin. Agreement between methods doesn't show that they're right.", "quantities": [{"quantity": "the relaxation volume with the Fermi level tied to the valence band's edge, in Å³", "methods_and_checks": ["Plane-wave PAW DFT, from supercells' stresses, with each method on its own lattice. Against measurements, and as a share of their mean size, HSE06 missed the volumes of 12 dopants in Si, Ge, GaAs and diamond by 20% on average, the pressure shifts of 16 levels in Si, Ge, GaAs and InP by 19%, and the traceless dipoles of 6 defects in Si and diamond by 26%, with every clear sign right. Most of those levels' shifts are largely the band's own. No other host was checked, and so no oxide or nitride."], "members": [{"member": "Al on a site of La", "HSE06": -4.8, "DD-r²SCAN": -7.4, "r²SCAN": -7.8}, {"member": "Sr on a site of La", "HSE06": 4.0}, {"member": "Y on a site of La", "DD-r²SCAN": -2.6, "r²SCAN": -3.3}, {"member": "Zr on a site of La", "HSE06": -6.9, "DD-r²SCAN": -9.0, "r²SCAN": -9.3}]}]}